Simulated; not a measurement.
{"series": "The ideal strength of 1T crystals in tension along [0 0 0 1]", "what_changes": "the crystal", "about": "These values are gathered from the members' own records, and the series may have further members that aren't given here. A pair of members is compared in the methods that have both. The methods disagree on it if two put it in opposite orders, each by more than any stated margin, and it's otherwise too close to tell if one is within that margin. Signs are counted likewise. A percentage is null where the mean size is within the margin. Agreement between methods doesn't show that they're right.", "quantities": [{"quantity": "the peak stress, in GPa", "methods_and_checks": ["The ideal strength is the first peak of the true stress against the engineering strain, along a path that keeps the cell's periodicity and the symmetry that the load leaves. It is an upper bound for a crystal with no defects, and real ones usually fail far below it. Each functional followed its own path in VASP 6.6.1 (a patched build), but any value of HSE06's is an estimate from a single point. On the cases calculated so far, the main method missed its check against published measurements, most of them taken from abstracts or at second hand: the limit in tension should be at least the strength of the best whiskers, nanowires and sheets, and was 2.4 times that at the median of 31 axes. But it was over 10% below in 5, mostly fcc metals along [1 1 0], whose measurements are themselves doubtful. Over all, the order was right in 84% of the pairs whose measurements differ by over 30%. "], "members": [{"member": "1T-ZrS2", "r2SCAN+rVV10": 1.48}, {"member": "1T-SnS2", "r2SCAN+rVV10": 1.27}, {"member": "1T-HfS2", "r2SCAN+rVV10": 1.49}]}, {"quantity": "the strain at the peak, in per cent", "methods_and_checks": ["The ideal strength is the first peak of the true stress against the engineering strain, along a path that keeps the cell's periodicity and the symmetry that the load leaves. It is an upper bound for a crystal with no defects, and real ones usually fail far below it. Each functional followed its own path in VASP 6.6.1 (a patched build), but any value of HSE06's is an estimate from a single point. On the cases calculated so far, the main method missed its check against published measurements, most of them taken from abstracts or at second hand: the limit in tension should be at least the strength of the best whiskers, nanowires and sheets, and was 2.4 times that at the median of 31 axes. But it was over 10% below in 5, mostly fcc metals along [1 1 0], whose measurements are themselves doubtful. Over all, the order was right in 84% of the pairs whose measurements differ by over 30%. "], "members": [{"member": "1T-ZrS2", "r2SCAN+rVV10": 10.0, "rev-vdW-DF2": 11.1, "optB88-vdW": 12.5}, {"member": "1T-SnS2", "r2SCAN+rVV10": 11.2, "rev-vdW-DF2": 12.5, "optB88-vdW": 13.4}, {"member": "1T-HfS2", "r2SCAN+rVV10": 10.0, "rev-vdW-DF2": 12.5, "optB88-vdW": 12.5}], "agreement": {"margin": 2.0, "all methods": {"on_each_member's_sign": {"agree": 3, "disagree": 0}, "on_each_pair's_order": {"agree": 0, "disagree": 0, "too_close_to_tell": 3}}, "rev-vdW-DF2 against r2SCAN+rVV10": {"on_each_member's_sign": {"agree": 3, "disagree": 0}, "on_each_pair's_order": {"agree": 0, "disagree": 0, "too_close_to_tell": 3}, "mean_absolute_difference_as_percent_of_the_mean_size": 15.7, "mean_absolute_difference_in_changes_between_members_as_percent_of_their_mean_size": null}, "optB88-vdW against r2SCAN+rVV10": {"on_each_member's_sign": {"agree": 3, "disagree": 0}, "on_each_pair's_order": {"agree": 0, "disagree": 0, "too_close_to_tell": 3}, "mean_difference": 2.4, "mean_absolute_difference_as_percent_of_the_mean_size": 23.1, "mean_absolute_difference_in_changes_between_members_as_percent_of_their_mean_size": null}}}]}